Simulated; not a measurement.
{"formula": "InSbF4", "space_group": "P2_1/c", "property": "band gap", "method": {"name": "HSE06, without phonons or spin–orbit coupling, but for the values that name the coupling", "program": "dft", "known_error": "In our tests on 31 oxides and halides of Zn, Cd, Ga, In, Ge, Sn or Sb, HSE06's gap was nearly always narrower than the measured one, by 0.55 eV on average."}, "notes": ["HSE06's band edges were sought on its k-mesh, at points where the ground state's bands lie at or near their edges, and where its own levels pointed to a narrower gap. So a place that symmetry doesn't fix is usually taken from those bands, and is only rough.", "The change that spin–orbit coupling makes to the gap is from HSE06 made self-consistent with it.", "Coordinates of k are in the reciprocal axes of the conventional cell."], "values": {"band_gap_eV": 3.83, "gap_type": "indirect", "valence_top_at": "zone-boundary point k = (0.5, 0, 0)", "conduction_bottom_at": "near k = (0.31, 0, 0.42)", "least_direct_gap_eV": 3.9, "least_direct_gap_at": "near k = (0.31, 0, 0.33)", "band_gap_with_spin_orbit_eV": 3.8, "least_direct_gap_with_spin_orbit_eV": 3.88}, "structure": {"cell": {"a": 7.058, "b": 6.938, "c": 8.638, "beta": 97.13}, "sites": [["In", "4e", 0.1183, 0.19, 0.4168], ["Sb", "4e", 0.3941, 0.6783, 0.3119], ["F", "4e", 0.113, 0.6173, 0.3154], ["F", "4e", 0.285, 0.5589, 0.7619], ["F", "4e", 0.3375, 0.6277, 0.0886], ["F", "4e", 0.3691, 0.1673, 0.7876]], "relaxed_in": "r²SCAN+rVV10", "starting_structure": "a guess, made by putting other elements into another crystal's structure, and relaxing or resizing it with learned potentials"}, "ground_state": {"method": "r²SCAN+rVV10", "program": "dft", "energy_above_hull_meV_per_atom": 171, "band_gap_eV": 3.27, "band_gap_with_spin_orbit_eV": 3.24, "magnetic_order": "none"}, "run_times": {"this_property": ["HSE06 single point with band energies, 2 runs (24 atoms): 14 s (12 k-points, bands at 3 k-points) and 21 s (18 k-points, bands at 11 k-points) on 16 vCPUs (AMD EPYC).", "HSE06+SOC single point with band energies (24 atoms, 12 k-points, bands at 3 k-points): 2.3 min on 32 vCPUs (AMD EPYC).", "Together these used 82 vCPU-minutes."]}}